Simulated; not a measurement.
{"formula": "Sr2MgReN4", "space_group": "P2_1/m", "property": "plasma frequency and Fermi velocity", "method": {"name": "r²SCAN", "program": "The DFT code and BoltzTraP2 26.3.1", "known_error": "In our tests on 28 metals, its plasma frequencies missed the measured ones by 13% in the median and were mostly too high, most of all in the magnets Fe and FeSn, at 1.7 and 2.6 times the measured."}, "notes": ["BoltzTraP2 interpolated the bands from 604 irreducible k-points. The sums over the Fermi surface are at 300 K, without spin–orbit coupling, averaged over magnetic domains. The plasma frequency is Drude's, unscreened. All electrons are taken to have one mean free path λ, which isn't calculated. Correlations that make electrons heavier are left out.", "These are the figures of the magnetic order that is given, and can change much with that order.", "The remaining notes are on the crystal's structure and ground state.", "r²SCAN can give a metal moments that are too large, or that the real one lacks, and can choose the wrong order."], "caution": "Some of these results are doubtful; see the notes after them.", "structure": {"cell": {"a": 6.227, "b": 5.959, "c": 6.824, "beta": 105.75}, "sites": [["Sr", "2e", 0.2237, 0.25, 0.4299], ["Sr", "2e", 0.2423, 0.25, 0.9361], ["Mg", "2e", 0.6949, 0.25, 0.3009], ["Re", "2e", 0.7172, 0.25, 0.8025], ["N", "2e", 0.8769, 0.25, 0.0779], ["N", "2e", 0.8851, 0.25, 0.6104], ["N", "4f", 0.4686, 0.5047, 0.2459]], "relaxed_in": "r²SCAN", "starting_structure": "a guess, made by putting other elements into another crystal's structure, and relaxing or resizing it with learned potentials"}, "values": {"plasma_frequency_eV": 0.29, "rms_fermi_velocity_1e5_m_per_s": 0.8, "resistivity_times_mean_free_path_1e-16_ohm_m2": 492, "lowest_plasma_frequency_eV": 0.28, "highest_plasma_frequency_eV": 0.31, "resistivity_times_mean_free_path_along_best_axis_1e-16_ohm_m2": 449, "resistivity_times_mean_free_path_along_worst_axis_1e-16_ohm_m2": 558}, "ground_state": {"method": "r²SCAN", "program": "dft", "energy_above_hull_meV_per_atom": 5, "magnetic_order": "antiferromagnetic"}, "notes_on_the_results": {"notes": ["The plasma frequency is 0.31 eV at 19° from [101], 0.29 along b and 0.28 at 13° from [10−1], with a root mean square of 0.29. On their own k-mesh, these sums have 0.080 states per eV and atom at the Fermi level.", "The resistivity times λ is 449 × 10⁻¹⁶ Ω m² at 12° from [101], 481 along b and 558 at 6° from [10−1], with a harmonic mean of 492.", "In this method it has few carriers, whose number rests on a slight overlap of the bands, so these figures are only rough.", "The remaining notes are on the crystal's structure and ground state.", "The ground state's bands, in r²SCAN, touch or overlap only slightly, and that functional can close a real gap."]}, "run_times": {"this_property": ["r²SCAN single point with band energies, 5 runs (32 atoms, 240 k-points, spin-polarised): from 3.1 min (bands at 76 k-points) to 8.3 min (bands at 320 k-points) on 16 vCPUs (Intel Xeon), summing to 27 min.", "BoltzTraP2, band interpolation and Boltzmann transport, 3 runs (32 atoms, 14 bands): from 3 s (76 irreducible k-points) to 5 s (604 irreducible k-points) on 4 vCPUs (AMD EPYC), summing to 11 s.", "Together these used 7.3 vCPU-hours."]}}